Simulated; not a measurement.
{"formula": "Ti(TeO3)2", "space_group": "P2_1/c", "property": "band gap", "method": {"name": "HSE06, without phonons or spin–orbit coupling, but for the values that name the coupling", "program": "dft", "known_error": "In our tests on 35 oxides of early transition metals to which it gave over 4 eV, HSE06's gap was always wider than the measured one, mostly an edge of absorption, by 1.0 eV on average."}, "notes": ["HSE06's band edges were sought on its k-mesh, at points where the ground state's bands lie at or near their edges, and where its own levels pointed to a narrower gap. So a place that symmetry doesn't fix is usually taken from those bands, and is only rough.", "The change that spin–orbit coupling makes to the gap is from HSE06 made self-consistent with it.", "Coordinates of k are in the reciprocal axes of the conventional cell."], "structure": {"cell": {"a": 4.881, "b": 8.436, "c": 7.145, "beta": 110.02}, "sites": [["Ti", "2a", 0, 0, 0], ["Te", "4e", 0.3968, 0.1494, 0.6847], ["O", "4e", 0.1108, 0.0664, 0.7749], ["O", "4e", 0.2857, 0.137, 0.1858], ["O", "4e", 0.2987, 0.6687, 0.5702]], "relaxed_in": "r²SCAN", "starting_structure": "a guess, made by putting other elements into another crystal's structure, and relaxing or resizing it with learned potentials"}, "values": {"band_gap_eV": 4.04, "gap_type": "indirect, but nearly direct", "valence_top_at": "near k = (0.03, 0, 0.38)", "conduction_bottom_at": "Γ", "least_direct_gap_eV": 4.07, "least_direct_gap_at": "Γ", "band_gap_with_spin_orbit_eV": 4.02, "gap_type_with_spin_orbit": "indirect", "least_direct_gap_with_spin_orbit_eV": 4.05}, "ground_state": {"method": "r²SCAN", "program": "dft", "energy_above_hull_meV_per_atom": 25, "band_gap_eV": 2.99, "band_gap_with_spin_orbit_eV": 2.97, "magnetic_order": "none"}, "run_times": {"this_property": ["HSE06 single point with band energies, 2 runs (18 atoms): 42 s (12 k-points, bands at 1 k-point) and 2.4 min (40 k-points, bands at 6 k-points) on 16 vCPUs (AMD EPYC).", "HSE06+SOC single point with band energies (18 atoms, 12 k-points, bands at 1 k-point): 5.3 min on 16 vCPUs (AMD EPYC).", "Together these used 2.2 vCPU-hours."]}}